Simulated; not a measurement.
{"material": "R-3c AlF₃(10-14) on P2₁/c As₂S₃(010)", "family": "junctions of semiconductors and insulators", "design": {"substrate": "As2S3", "film": "AlF3", "fit": 1}, "method": "One abrupt interface between two stoichiometric slabs in vacuum, at 0 K, with the film strained to the substrate. Indices are on the axes of each space group's standard setting. Each crystal was relaxed beforehand in r²SCAN+rVV10 in VASP. The learned potential PET-MAD ranked its faces and endings, and with D3 chose the arrangement, and but for magnetic metals and some other magnets set the film's thinning and inner displacements and each slab's far face, which DFT holds as they are. r²SCAN+rVV10 in our DFT code (PAW, 480 eV, dipole correction) relaxed up to 6 Å on each side of the interface, and the same atoms of each slab alone, for up to three pairs of endings. The values are those of the pair with the highest work of separation less the cost of its two cuts, which is the potential's less what the bare slabs gain in DFT. Band edges are those of the unstrained bulk crystals in HSE06, plus any spin–orbit shift from r²SCAN in VASP, lined up by the atoms' potentials in each slab's middle, and followed to the interface along any field there.", "check_against_measurements": {"summary": "The valence offsets were compared with published measurements on 103 pairs, whatever face was measured, and the conduction offsets on 40, many of them derived from measured gaps. They were 0.91 and 0.93 eV off (root mean square). Half of the valence offsets were within 0.38 eV, but 19 missed by over 1 eV, and the worst by 3.9 eV. Sorted afterwards, those with a face that is said to be made neutral by a partly filled plane, or with a warning of a field, did no better than predicting no change, and those with a gap of over 6 eV were about 1.2 eV off. The work and the dipole are unchecked. About a fifth of the library was added after this comparison: most of its magnets, ordered alloys and semimetals, every crystal of over 24 atoms, and those with Pr, Nd or a noble gas.", "properties": {"valence offset": {"bar": "missed, with a mean error in a change of 0.92 eV, against a bar of 0.35 and 1.76 for predicting no change", "least_change_taken_as_resolved": "0.95 eV"}, "conduction offset": {"bar": "missed, with a mean error in a change of 0.70 eV, against a bar of 0.35 and 1.42 for predicting no change", "least_change_taken_as_resolved": "0.95 eV"}}}, "known_limit": "Our DFT code often warns that a k-mesh, which is shifted off Γ, lacks the crystal's symmetry. For 107 bulk crystals with that warning, the HSE06 gaps were within 0.1 eV of VASP's. Its effect on the slabs is untested.", "warnings": ["Nothing tests how far the two crystals would react in time, or whether this interface could be grown. Other faces, endings or oxygen contents can give very different values."], "caution": "Some of these results are doubtful; see the notes after them.", "substrate": {"formula": "As2S3", "space_group": "P2_1/c", "lattice_lengths_A": [4.258, 9.609, 12.206], "face": "(010)", "cells_in_the_ending": 1, "outer_planes_before_relaxing": "S₂, As₂S at 0.9 Å, As₂S at 2.0 Å, S₂ at 2.7 Å", "on_the_relaxed_bare_face": "each element's outermost atom lies at a depth of 0.0 Å for S and 0.7 Å for As", "hse06_gap_eV": 2.7, "r2scan_rvv10_gap_without_spin_orbit_coupling_eV": 2.06, "spin_orbit_coupling_included": true, "bare_ionisation_energy_eV": 6.29, "bare_electron_affinity_eV": 3.59}, "film": {"formula": "AlF3", "space_group": "R-3c", "lattice_lengths_A": [4.795, 4.795, 12.48], "face": "(10-14)", "cells_in_the_ending": 1, "outer_planes_before_relaxing": "F₂, Al₂F₂ at 1.0 Å, F₂ at 2.0 Å, F₂ at 2.5 Å", "on_the_relaxed_bare_face": "each element's outermost atom lies at a depth of 0.0 Å for F and 1.4 Å for Al", "note": "The lattice lengths are the unstrained crystal's, and the bare levels the strained film's.", "hse06_gap_eV": 10.75, "r2scan_rvv10_gap_without_spin_orbit_coupling_eV": 9.22, "spin_orbit_coupling_included": false, "bare_ionisation_energy_eV": 13.88, "bare_electron_affinity_eV": 3.13}, "fit": "3 cells of AlF₃(10-14) on 2 of As₂S₃(010), with [3-2-1-1] along [100], in 97.7 Å² and 272 atoms; the film is strained by +1.2% and −3.1% in the plane and +0.3% along its normal", "values": {"valence_offset_eV": -7.23, "conduction_offset_eV": 0.81, "work_of_separation_J_per_m2": 0.21, "shortest_distance_across_A": 2.98, "interface_dipole_eV": 0.36, "alignment": "straddling (type I), with the lower conduction edge in As₂S₃ and the higher valence edge in As₂S₃"}, "standard_errors": {"valence_offset_eV": 0.04, "conduction_offset_eV": 0.04, "interface_dipole_eV": 0.05}, "definitions": {"valence_offset_eV": "The film's valence edge less the substrate's.", "conduction_offset_eV": "The film's conduction edge less the substrate's.", "work_of_separation_J_per_m2": "The energy to part the interface into two relaxed slabs, with the film still strained.", "shortest_distance_across_A": "The shortest distance between an atom of the substrate and one of the film.", "interface_dipole_eV": "How far joining raises the film's levels against the substrate's, from where a common vacuum level puts them.", "standard_errors": "Rough allowances for tied endings, a field in a slab, charge in r²SCAN's bands or a semimetal's gap on the k-mesh. They aren't statistical, and leave out the method's own error."}, "search": ["the learned potential PET-MAD, with D3's dispersion, relaxed 48 placings of 3 pairs of endings, and has a work of separation of 0.31 J/m² for this one", "As₂S₃ ends, before relaxing and in one cell of its face, in S₂, As₂S at 0.9 Å, As₂S at 2.0 Å, S₂ at 2.7 Å", "AlF₃ ends, before relaxing and in one cell of its face, in F₂, Al₂F₂ at 1.0 Å, F₂ at 2.0 Å, F₂ at 2.5 Å"], "other_endings": ["in the same DFT with AlF₃ ending in F₂, Al₂F₂ at 1.5 Å, F₂ at 2.5 Å, F₂ at 3.0 Å, which ranks 0.01 J/m² behind: valence offset −7.14 eV, conduction offset +0.90 eV, dipole +0.46 eV and work of separation 0.21 J/m², with a bare ionisation energy of 13.90 eV for AlF₃ and F–S nearest across (its joined cell's furthest atom, of F, moved 2.53 Å; less sure, for a rearranged joined cell and a rearranged bare slab)", "in the same DFT with AlF₃ ending in F, F at 0.5 Å, Al₂F₂ at 1.5 Å, F₂ at 2.5 Å (the cut goes through a plane of F₂, and leaves it partly filled, with F), which ranks 0.03 J/m² behind: valence offset −7.25 eV, conduction offset +0.79 eV, dipole +0.42 eV and work of separation 0.20 J/m², with a bare ionisation energy of 13.96 eV for AlF₃ and F–As nearest across (its joined cell's furthest atom, of F, moved 2.46 Å; less sure, for a rearranged joined cell and a rearranged bare slab)", "another pair of endings ties with the first, in this ranking or in the potential's alone, so its values could have come first"], "bonding": "shortest distance across 2.98 Å (F–S, the film's atom first); contacts within 1.17 times their covalent radii and 0.7 Å of both atoms' shortest: none", "structure": {"cell_A": [[8.516, 0.0, 0.0], [-0.088, 11.472, 0.0], [0.0, 0.0, 53.76]], "symbols": "S S As As S S As As S S S S As As S S As As S S S S As As S S As As S S S S As As S S As As S S S S As As S S As As S S S S As As S S As As S S S S As As S S As As S S S S As As S S As As S S F F Al Al F F F F F F Al Al F F F F F F Al Al F F F F F F Al Al F F F F F F Al Al F F F F F F Al Al F F F F F F Al Al F F F F F F Al Al F F F F F F Al Al F F F F F F Al Al F F F F F F Al Al F F F F F F Al Al F F F F F F Al Al F F F F F F Al Al F F F F F F Al Al F F F F F F Al Al F F F F F F Al Al F F F F F F Al Al F F F F F F Al Al F F F F F F Al Al F F F F F F Al Al F F F F F F Al Al F F F F F F Al Al F F F F F F Al Al F F F F", "substrate_atoms": 80, "positions_from_the_learned_potential_A": [[0.11, 9.72, 7.06], [0.16, 4.65, 7.15], [1.6, 11.31, 7.73], [1.66, 3.08, 7.83], [2.47, 7.18, 8.06], [0.38, 1.44, 8.78], [3.75, 8.82, 9.03], [3.77, 5.61, 9.09], [2.23, 10.38, 9.68], [2.28, 4.01, 9.81], [2.02, 7.48, 11.86], [2.08, 1.14, 12.04], [0.55, 5.89, 12.59], [0.57, 2.69, 12.72], [3.93, 10.07, 12.86], [1.84, 4.33, 13.7], [2.65, 8.43, 13.84], [2.72, 0.15, 13.96], [4.16, 6.88, 14.51], [4.2, 1.75, 14.69], [-0.03, 9.72, 16.67], [0.0, 4.6, 16.85], [1.45, 11.32, 17.4], [1.51, 3.04, 17.52], [2.33, 7.14, 17.66], [0.24, 1.4, 18.5], [3.6, 8.78, 18.64], [3.62, 5.58, 18.77], [2.09, 10.33, 19.32], [2.14, 3.99, 19.5], [1.91, 7.5, 21.57], [1.93, 1.08, 21.69], [0.43, 5.88, 22.26], [0.42, 2.66, 22.33], [3.81, 10.06, 22.64], [1.74, 4.3, 23.25], [2.54, 8.39, 23.57], [2.57, 0.19, 23.67], [4.06, 6.79, 24.17], [4.07, 1.8, 24.28], [4.37, 9.72, 7.06], [4.42, 4.65, 7.15], [5.86, 11.31, 7.73], [5.92, 3.08, 7.83], [6.73, 7.18, 8.06], [4.64, 1.44, 8.78], [8.01, 8.82, 9.03], [8.03, 5.61, 9.09], [6.49, 10.38, 9.68], [6.54, 4.01, 9.81], [6.28, 7.48, 11.86], [6.34, 1.14, 12.04], [4.81, 5.89, 12.59], [4.83, 2.69, 12.72], [8.18, 10.07, 12.86], [6.1, 4.33, 13.7], [6.91, 8.43, 13.84], [6.98, 0.15, 13.96], [8.42, 6.88, 14.51], [8.46, 1.75, 14.69], [4.23, 9.72, 16.67], [4.26, 4.6, 16.85], [5.7, 11.32, 17.4], [5.77, 3.04, 17.52], [6.59, 7.14, 17.66], [4.5, 1.4, 18.5], [7.86, 8.78, 18.64], [7.88, 5.58, 18.77], [6.35, 10.33, 19.32], [6.4, 3.99, 19.5], [6.2, 7.51, 21.57], [6.22, 1.07, 21.69], [4.71, 5.89, 22.21], [4.7, 2.65, 22.28], [8.09, 10.06, 22.63], [6.0, 4.3, 23.22], [6.82, 8.41, 23.57], [6.84, 0.17, 23.67], [8.31, 6.81, 24.22], [8.32, 1.79, 24.32], [7.84, 11.47, 46.61], [3.16, 11.02, 46.7], [2.97, 10.25, 45.26], [0.12, 0.58, 45.23], [1.22, 10.72, 45.16], [7.58, 2.04, 45.22], [1.37, 1.57, 44.38], [2.47, 8.76, 44.38], [3.28, 11.16, 43.78], [7.84, 0.05, 43.74], [7.33, 10.07, 42.81], [1.69, 8.21, 42.82], [-0.01, 2.97, 42.77], [0.55, 9.59, 42.82], [2.89, 9.12, 41.85], [1.24, 0.99, 41.84], [7.67, 10.97, 41.28], [3.71, 11.44, 41.29], [3.22, 10.0, 40.31], [0.46, 0.44, 40.31], [1.5, 10.52, 40.28], [7.84, 1.83, 40.33], [1.65, 1.36, 39.32], [2.75, 8.58, 39.31], [3.56, 10.92, 38.8], [8.07, 11.34, 38.8], [7.6, 9.92, 37.81], [1.94, 8.01, 37.81], [0.26, 2.79, 37.78], [0.81, 9.4, 37.83], [3.12, 8.93, 36.82], [1.5, 0.86, 36.81], [7.94, 10.84, 36.3], [3.93, 11.26, 36.3], [3.46, 9.84, 35.31], [0.7, 0.28, 35.31], [1.73, 10.36, 35.28], [8.08, 1.67, 35.33], [1.88, 1.2, 34.31], [2.98, 8.42, 34.31], [3.8, 10.76, 33.8], [8.31, 11.18, 33.8], [7.83, 9.76, 32.81], [2.17, 7.85, 32.8], [0.49, 2.64, 32.78], [1.04, 9.24, 32.83], [6.29, 1.15, 31.84], [1.74, 0.65, 31.84], [8.16, 10.64, 31.24], [4.21, 11.13, 31.25], [3.73, 9.69, 30.32], [0.95, 0.09, 30.34], [1.99, 10.16, 30.27], [8.37, 1.51, 30.33], [2.2, 0.97, 29.4], [6.23, 0.57, 29.4], [4.05, 10.56, 28.71], [0.09, 11.05, 28.72], [8.09, 9.62, 27.84], [5.43, 0.07, 27.94], [0.8, 2.42, 27.87], [1.27, 9.0, 27.92], [6.23, 0.64, 26.59], [2.26, 0.86, 26.57], [5.03, 7.65, 46.61], [0.35, 7.2, 46.7], [0.16, 6.42, 45.26], [5.74, 8.23, 45.23], [6.93, 6.89, 45.16], [4.68, 9.68, 45.22], [6.99, 9.22, 44.38], [8.18, 4.93, 44.38], [0.47, 7.33, 43.78], [4.95, 7.7, 43.74], [4.52, 6.25, 42.81], [7.4, 4.38, 42.82], [5.6, 10.62, 42.77], [6.25, 5.76, 42.82], [0.08, 5.3, 41.85], [6.86, 8.64, 41.84], [4.87, 7.15, 41.28], [0.9, 7.62, 41.29], [0.41, 6.18, 40.31], [6.08, 8.09, 40.31], [7.21, 6.7, 40.28], [4.95, 9.47, 40.33], [7.26, 9.01, 39.32], [8.45, 4.76, 39.31], [0.75, 7.09, 38.8], [5.26, 7.52, 38.8], [4.79, 6.1, 37.81], [7.64, 4.18, 37.81], [5.87, 10.44, 37.78], [6.51, 5.57, 37.83], [0.32, 5.1, 36.82], [7.12, 8.5, 36.81], [5.13, 7.01, 36.3], [1.12, 7.44, 36.3], [0.65, 6.02, 35.31], [6.31, 7.93, 35.31], [7.44, 6.54, 35.28], [5.18, 9.32, 35.33], [7.5, 8.85, 34.31], [0.17, 4.6, 34.31], [0.99, 6.93, 33.8], [5.5, 7.36, 33.8], [5.03, 5.94, 32.81], [7.88, 4.03, 32.8], [6.11, 10.28, 32.78], [6.75, 5.41, 32.83], [3.39, 8.79, 31.82], [7.37, 8.33, 31.78], [5.36, 6.81, 31.24], [1.4, 7.3, 31.24], [0.93, 5.86, 30.32], [6.56, 7.73, 30.29], [7.71, 6.35, 30.26], [5.46, 9.15, 30.3], [7.76, 8.59, 29.25], [3.31, 8.25, 29.35], [1.27, 6.68, 28.69], [5.78, 7.17, 28.69], [5.29, 5.65, 27.88], [2.5, 7.7, 27.89], [6.33, 10.04, 27.91], [7.04, 5.23, 27.94], [3.15, 8.32, 26.49], [8.0, 9.33, 26.2], [2.22, 3.82, 46.61], [6.06, 3.38, 46.7], [5.87, 2.6, 45.26], [2.93, 4.4, 45.23], [4.12, 3.07, 45.16], [1.87, 5.86, 45.22], [4.18, 5.4, 44.38], [5.37, 1.11, 44.38], [6.18, 3.51, 43.78], [2.14, 3.87, 43.74], [1.71, 2.42, 42.81], [4.59, 0.56, 42.82], [2.79, 6.79, 42.77], [3.45, 1.94, 42.82], [5.79, 1.47, 41.85], [4.05, 4.81, 41.84], [2.06, 3.33, 41.28], [6.6, 3.79, 41.29], [6.12, 2.35, 40.31], [3.27, 4.26, 40.31], [4.4, 2.87, 40.28], [2.14, 5.65, 40.33], [4.46, 5.18, 39.32], [5.64, 0.93, 39.31], [6.46, 3.27, 38.8], [2.45, 3.69, 38.8], [1.98, 2.27, 37.81], [4.84, 0.36, 37.81], [3.07, 6.62, 37.78], [3.7, 1.75, 37.83], [6.02, 1.28, 36.82], [4.31, 4.68, 36.81], [2.32, 3.19, 36.3], [6.83, 3.61, 36.3], [6.36, 2.19, 35.31], [3.5, 4.11, 35.31], [4.63, 2.72, 35.28], [2.37, 5.49, 35.33], [4.69, 5.02, 34.31], [5.88, 0.78, 34.31], [6.7, 3.11, 33.8], [2.69, 3.54, 33.8], [2.22, 2.12, 32.81], [5.07, 0.2, 32.8], [3.3, 6.46, 32.78], [3.94, 1.59, 32.83], [0.58, 4.96, 31.82], [4.54, 4.49, 31.82], [2.53, 2.98, 31.24], [7.1, 3.49, 31.24], [6.64, 2.05, 30.33], [3.75, 3.9, 30.33], [4.9, 2.52, 30.27], [2.65, 5.32, 30.32], [4.98, 4.78, 29.36], [0.51, 4.4, 29.35], [6.97, 2.86, 28.7], [2.99, 3.35, 28.71], [2.49, 1.83, 27.91], [8.22, 3.86, 27.89], [3.59, 6.27, 27.83], [4.25, 1.42, 27.91], [0.35, 4.4, 26.46], [5.09, 4.77, 26.49]], "relaxed_positions_A": [[0.11, 9.72, 7.06], [0.16, 4.65, 7.15], [1.6, 11.31, 7.73], [1.66, 3.08, 7.83], [2.47, 7.18, 8.06], [0.38, 1.44, 8.78], [3.75, 8.82, 9.03], [3.77, 5.61, 9.09], [2.23, 10.38, 9.68], [2.28, 4.01, 9.81], [2.02, 7.48, 11.86], [2.08, 1.14, 12.04], [0.55, 5.89, 12.59], [0.57, 2.69, 12.72], [3.93, 10.07, 12.86], [1.84, 4.33, 13.7], [2.65, 8.43, 13.84], [2.72, 0.15, 13.96], [4.16, 6.88, 14.51], [4.2, 1.75, 14.69], [-0.03, 9.72, 16.67], [0.0, 4.6, 16.85], [1.45, 11.32, 17.4], [1.51, 3.04, 17.52], [2.33, 7.14, 17.66], [0.24, 1.4, 18.5], [3.6, 8.78, 18.64], [3.62, 5.58, 18.77], [2.09, 10.33, 19.32], [2.14, 3.99, 19.5], [1.92, 7.48, 21.61], [1.96, 1.12, 21.71], [0.46, 5.87, 22.34], [0.46, 2.68, 22.38], [3.82, 10.06, 22.6], [1.76, 4.31, 23.37], [2.57, 8.41, 23.58], [2.57, 0.16, 23.65], [4.08, 6.82, 24.24], [4.05, 1.75, 24.37], [4.37, 9.72, 7.06], [4.42, 4.65, 7.15], [5.86, 11.31, 7.73], [5.92, 3.08, 7.83], [6.73, 7.18, 8.06], [4.64, 1.44, 8.78], [8.01, 8.82, 9.03], [8.03, 5.61, 9.09], [6.49, 10.38, 9.68], [6.54, 4.01, 9.81], [6.28, 7.48, 11.86], [6.34, 1.14, 12.04], [4.81, 5.89, 12.59], [4.83, 2.69, 12.72], [8.18, 10.07, 12.86], [6.1, 4.33, 13.7], [6.91, 8.43, 13.84], [6.98, 0.15, 13.96], [8.42, 6.88, 14.51], [8.46, 1.75, 14.69], [4.23, 9.72, 16.67], [4.26, 4.6, 16.85], [5.7, 11.32, 17.4], [5.77, 3.04, 17.52], [6.59, 7.14, 17.66], [4.5, 1.4, 18.5], [7.86, 8.78, 18.64], [7.88, 5.58, 18.77], [6.35, 10.33, 19.32], [6.4, 3.99, 19.5], [6.2, 7.48, 21.59], [6.21, 1.11, 21.74], [4.73, 5.86, 22.3], [4.71, 2.68, 22.4], [8.09, 10.07, 22.58], [6.01, 4.3, 23.36], [6.83, 8.43, 23.56], [6.88, 0.17, 23.68], [8.31, 6.84, 24.28], [8.35, 1.77, 24.37], [7.84, 11.48, 46.49], [3.16, 11.04, 46.59], [2.97, 10.26, 45.15], [0.12, 0.59, 45.12], [1.23, 10.73, 45.04], [7.58, 2.05, 45.1], [1.37, 1.59, 44.27], [2.47, 8.77, 44.27], [3.28, 11.17, 43.66], [7.85, 0.06, 43.62], [7.33, 10.08, 42.69], [1.69, 8.22, 42.7], [-0.01, 2.98, 42.66], [0.55, 9.6, 42.7], [2.89, 9.13, 41.73], [1.25, 1.0, 41.73], [7.68, 10.99, 41.16], [3.71, 11.45, 41.17], [3.22, 10.01, 40.19], [0.46, 0.45, 40.19], [1.5, 10.53, 40.17], [7.84, 1.84, 40.22], [1.65, 1.37, 39.2], [2.75, 8.59, 39.2], [3.56, 10.93, 38.69], [8.07, 11.35, 38.69], [7.6, 9.93, 37.69], [1.94, 8.02, 37.69], [0.26, 2.81, 37.67], [0.81, 9.41, 37.72], [3.13, 8.94, 36.7], [1.51, 0.87, 36.7], [7.94, 10.85, 36.19], [3.93, 11.27, 36.19], [3.46, 9.86, 35.19], [0.7, 0.3, 35.19], [1.73, 10.38, 35.17], [8.08, 1.68, 35.21], [1.88, 1.21, 34.2], [2.98, 8.44, 34.19], [3.8, 10.77, 33.68], [8.31, 11.2, 33.69], [7.84, 9.78, 32.69], [2.17, 7.86, 32.69], [0.49, 2.65, 32.66], [1.04, 9.25, 32.71], [6.28, 1.17, 31.74], [1.74, 0.67, 31.75], [8.16, 10.67, 31.16], [4.2, 11.13, 31.16], [3.73, 9.71, 30.19], [0.95, 0.11, 30.23], [1.99, 10.19, 30.18], [8.36, 1.52, 30.26], [2.19, 1.03, 29.33], [6.19, 0.59, 29.33], [4.05, 10.6, 28.64], [0.09, 11.06, 28.66], [8.08, 9.68, 27.7], [5.43, 0.1, 27.82], [0.8, 2.45, 27.71], [1.21, 8.96, 27.77], [6.39, 0.77, 26.64], [2.18, 0.62, 26.67], [5.03, 7.66, 46.49], [0.35, 7.21, 46.59], [0.16, 6.44, 45.15], [5.74, 8.24, 45.12], [6.93, 6.9, 45.04], [4.68, 9.7, 45.1], [6.99, 9.23, 44.27], [8.18, 4.95, 44.27], [0.47, 7.34, 43.66], [4.95, 7.71, 43.62], [4.52, 6.26, 42.69], [7.4, 4.4, 42.7], [5.6, 10.63, 42.66], [6.26, 5.78, 42.7], [0.09, 5.31, 41.73], [6.86, 8.65, 41.73], [4.87, 7.16, 41.16], [0.9, 7.63, 41.17], [0.42, 6.19, 40.19], [6.08, 8.1, 40.19], [7.21, 6.71, 40.17], [4.95, 9.49, 40.22], [7.27, 9.02, 39.2], [8.45, 4.77, 39.2], [0.76, 7.11, 38.69], [5.26, 7.53, 38.69], [4.79, 6.11, 37.69], [7.65, 4.2, 37.69], [5.88, 10.45, 37.67], [6.51, 5.58, 37.72], [0.32, 5.12, 36.7], [7.12, 8.52, 36.7], [5.13, 7.03, 36.19], [1.12, 7.45, 36.19], [0.65, 6.03, 35.19], [6.31, 7.94, 35.19], [7.44, 6.55, 35.17], [5.18, 9.33, 35.21], [7.5, 8.86, 34.2], [0.17, 4.61, 34.19], [0.99, 6.95, 33.68], [5.5, 7.37, 33.69], [5.03, 5.95, 32.69], [7.88, 4.04, 32.69], [6.11, 10.3, 32.66], [6.75, 5.43, 32.71], [3.38, 8.81, 31.72], [7.36, 8.36, 31.65], [5.37, 6.84, 31.16], [1.39, 7.31, 31.16], [0.93, 5.87, 30.19], [6.55, 7.74, 30.13], [7.72, 6.39, 30.15], [5.44, 9.14, 30.19], [7.73, 8.62, 29.1], [3.28, 8.26, 29.27], [1.31, 6.7, 28.61], [5.77, 7.13, 28.58], [5.24, 5.6, 27.74], [2.52, 7.74, 27.77], [6.3, 10.06, 27.79], [7.0, 5.2, 27.73], [3.34, 8.54, 26.56], [8.02, 9.56, 26.05], [2.22, 3.84, 46.49], [6.06, 3.39, 46.59], [5.87, 2.61, 45.15], [2.93, 4.42, 45.12], [4.12, 3.08, 45.04], [1.87, 5.87, 45.1], [4.18, 5.41, 44.27], [5.37, 1.12, 44.27], [6.18, 3.52, 43.66], [2.14, 3.89, 43.62], [1.71, 2.44, 42.69], [4.59, 0.57, 42.7], [2.8, 6.81, 42.66], [3.45, 1.95, 42.7], [5.79, 1.49, 41.73], [4.05, 4.83, 41.73], [2.06, 3.34, 41.16], [6.6, 3.81, 41.17], [6.12, 2.37, 40.19], [3.27, 4.28, 40.19], [4.4, 2.89, 40.17], [2.14, 5.66, 40.22], [4.46, 5.19, 39.2], [5.65, 0.95, 39.2], [6.46, 3.28, 38.69], [2.45, 3.71, 38.69], [1.98, 2.29, 37.69], [4.84, 0.37, 37.69], [3.07, 6.63, 37.67], [3.7, 1.76, 37.72], [6.02, 1.29, 36.7], [4.31, 4.69, 36.7], [2.32, 3.2, 36.19], [6.83, 3.63, 36.19], [6.36, 2.21, 35.19], [3.51, 4.12, 35.19], [4.63, 2.73, 35.17], [2.37, 5.51, 35.21], [4.69, 5.04, 34.2], [5.88, 0.79, 34.19], [6.7, 3.12, 33.68], [2.69, 3.55, 33.69], [2.22, 2.13, 32.69], [5.07, 0.22, 32.69], [3.3, 6.47, 32.66], [3.94, 1.6, 32.71], [0.57, 4.98, 31.72], [4.53, 4.5, 31.73], [2.55, 3.0, 31.16], [7.09, 3.5, 31.16], [6.64, 2.06, 30.21], [3.74, 3.91, 30.2], [4.9, 2.54, 30.18], [2.64, 5.32, 30.23], [4.96, 4.83, 29.29], [0.47, 4.41, 29.28], [7.0, 2.9, 28.62], [2.98, 3.33, 28.63], [2.48, 1.81, 27.78], [8.25, 3.9, 27.75], [3.58, 6.3, 27.67], [4.24, 1.43, 27.77], [0.6, 4.63, 26.55], [4.91, 4.47, 26.58]], "largest_force_eV_per_A": 0.074}, "notes_on_the_results": {"warnings": ["The joined cell has rearranged, moving an atom of F in AlF₃ by 1.6 Å, and another search could end elsewhere."]}, "run_times": ["structure search with the learned potential PET-MAD and D3 (272 atoms): 1,207 s on 16 vCPUs (Intel Xeon).", "r²SCAN+rVV10 potentials and edges of a bulk crystal in our DFT code, 2 runs (8 to 20 atoms): 8 to 9 s each on 16 vCPUs (AMD EPYC).", "HSE06 band edges of a bulk crystal in our DFT code, 2 runs (8 to 20 atoms): 10 to 20 s each on 16 vCPUs (AMD EPYC, Intel Xeon).", "r²SCAN+rVV10 relaxation of a slab in our DFT code, 7 runs (80 to 272 atoms): 69 to 2,519 s each on 16 vCPUs (Intel Xeon).", "r²SCAN+rVV10 single point of a slab in our DFT code, 7 runs (80 to 272 atoms): 80 to 570 s each on 16 vCPUs (Intel Xeon)."]}